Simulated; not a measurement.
{"formula": "ZrMn", "space_group": "Fd-3m", "property": "Bader charges", "method": {"name": "r²SCAN, with Bader's analysis of the density", "program": "our DFT code", "known_error": "In our tests on over 100 crystals, our DFT code's and VASP's mean charges of an element differed by 0.01 e in the median, and by about 0.3 e at most, in perchlorates, where our DFT code's match a calculation with all the electrons."}, "notes": ["Sites are numbered by element in the order of the structure's list, and are given only where an element's atoms differ by 0.05 e or more.", "A range is over the atoms of one site, which the magnetic order or its distortion makes unlike.", "A Bader charge is not an oxidation state: in a salt it's usually smaller, and in an alloy it also counts how the atoms share the space.", "Our own script averages the atoms' charges, and gives any maximum of the density on a bond between two like atoms of a non-metal or metalloid to those atoms.", "Electrons between the atoms, as in an electride, count as an atom's unless the density has a maximum there.", "The remaining notes are on the crystal's structure and ground state.", "r²SCAN can give a metal moments that are too large, or that the real one lacks, and can choose the wrong order.", "r²SCAN's large moments on Mn made several metals' volumes over 5% too large in our tests."], "caution": "The crystal's structure or ground state is in some doubt; see the notes after the results.", "values": {"mean_charges_e": {"Zr": 0.75, "Mn": -0.75}, "charges_of_unlike_sites_e": {"Zr": {"from": 0.68, "to": 0.8}, "Mn1": -0.5, "Mn2": {"from": -0.91, "to": -0.85}}, "mean_basin_volumes_Å3": {"Zr": 19.3, "Mn": 17.8}}, "structure": {"origin_choice": 2, "cell": {"a": 12.127}, "sites": [["Zr", "48f", 0.4311, 0.125, 0.125], ["Mn", "16c", 0, 0, 0], ["Mn", "32e", 0.2056, 0.2056, 0.2056]], "relaxed_in": "r²SCAN", "starting_structure": "a guess, made by putting other elements into another crystal's structure, and relaxing or resizing it with learned potentials"}, "ground_state": {"method": "r²SCAN", "program": "our DFT code", "energy_above_hull_meV_per_atom": 20, "magnetic_order": "ferrimagnetic", "kind_of_order_is_decided_in_this_method": false}, "notes_on_the_results": {"notes": ["The remaining notes are on the crystal's structure and ground state.", "Learned potentials relaxed some other structures of this formula and put them higher, and DFT didn't calculate them, so one may still be lower.", "In its magnetic order, a distortion strains the crystal by up to 0.3% and shifts atoms by up to 0.07 Å, which is averaged out in the structure that is given."]}, "run_times": {"this_property": ["Our DFT code, r²SCAN single point with Bader charges (24 atoms, 192 k-points, spin-polarised): 4.2 min on 16 vCPUs (Intel Xeon)."]}}